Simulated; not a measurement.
{"formula": "CmRhIr", "space_group": "Imma", "property": "orbital make-up of the electronic states", "method": {"name": "r²SCAN, with Löwdin's projections of the states", "program": "our DFT code", "known_error": "In our tests on 61 crystals, our DFT code and VASP agreed within 0.05 eV on a centre and 1 point on a share nine times in ten, but another choice of orbitals often changes a share by 10 to 60% of itself, and typically moves a centre by 0.1 eV, or by 0.3 for an early metal's d and 0.7 for a metal's p."}, "notes": ["Our DFT code projects the states on free atoms' orbitals, made orthogonal by Löwdin's method, and our own script averages over energy, so counts and shares are approximate.", "A shell's centre is the mean energy of the middle 80% of its filled states, over all its element's atoms, and its marks are the means around their 10% and 90% points. Its count includes its share of the bonds, so a formally empty shell has one too.", "Energies are from the Fermi level, and states are counted down to −12 eV, or −17 for Cm 6d. A shell may have gaps between its marks, so its centre is a mean and needn't be a level. Weight in a distant band can pull a mark far out, and the centre too.", "In reality the 5f states of Cm are much changed by spin–orbit coupling and by correlation, which are left out, so their figures are only a rough guide.", "Densities of states are of both spins, and are converged to about 5%, except beside narrow peaks and in dips. Those at the Fermi level are averaged over about 0.1 eV, so beside a steep edge they take in its tail.", "The rest of the states lies in shells that aren't named, such as most elements' outer s, or in no orbital, as between the atoms. Most metals' empty p shells aren't projected on, so their neighbours' counts and shares take in part of that weight.", "The d shell of Cm is wide enough to take in part of the neighbours' states, so its weight in the filled states and at the Fermi level can be too high.", "These states are calculated without spin–orbit coupling, which would split Ir 5d.", "The remaining notes are on the crystal's structure and ground state.", "Nearly all the compounds of Cm from which the hull is built are copies of like elements' compounds, so a missing competing phase is likelier than usual.", "r²SCAN can choose the wrong magnetic order in a metal."], "structure": {"cell": {"a": 5.345, "b": 5.341, "c": 7.59}, "sites": [["Cm", "4e", 0, 0.25, 0.624], ["Rh", "4a", 0, 0, 0], ["Ir", "4c", 0.25, 0.25, 0.25]], "relaxed_in": "r²SCAN", "starting_structure": "a guess, made by putting other elements into another crystal's structure, with its cell estimated from like compounds, by learned potentials and a fit to DFT's volumes"}, "values": {"filled_shells": {"Cm 6d": {"electrons_per_atom": 2.2, "centre_eV": -2.97, "lower_mark_eV": -5.2, "upper_mark_eV": -0.8}, "Cm 5f": {"electrons_per_atom": 7.1, "centre_eV": -3.21, "lower_mark_eV": -3.8, "upper_mark_eV": -2.5}, "Rh 4d": {"electrons_per_atom": 8.2, "centre_eV": -2.59, "lower_mark_eV": -4.7, "upper_mark_eV": -0.7}, "Ir 5d": {"electrons_per_atom": 7.9, "centre_eV": -2.84, "lower_mark_eV": -4.9, "upper_mark_eV": -0.7}}, "states_at_the_fermi_level_per_eV_per_atom": 0.49, "mean_states_per_eV_per_atom_in_ranges_from_the_fermi_level": {"−1.5 to 0 eV": 1.2, "−0.3 to 0 eV": 0.79, "0 to 0.3 eV": 0.43, "0 to 1.5 eV": 0.64}, "shares_at_the_fermi_level_percent": {"Ir 5d": 43, "Rh 4d": 29, "Cm 6d": 18, "Cm 5f": 3, "the rest": 7}, "states_at_the_fermi_level_per_eV_per_atom_of_its_element": {"Cm 6d": 0.27, "Cm 5f": 0.048, "Rh 4d": 0.42, "Ir 5d": 0.62}}, "ground_state": {"method": "r²SCAN", "program": "our DFT code", "energy_above_hull_meV_per_atom": 0, "magnetic_order": "ferromagnetic"}, "notes_on_the_results": {"notes": ["Within 1.5 eV of the Fermi level the density of states, per eV and atom and averaged over about 0.1 eV, is highest (1.87) at −1.15 eV. Within 1.5 eV of the Fermi level it is lowest (0.27) at +1.45 eV."]}, "run_times": {"this_property": ["Our DFT code, r²SCAN single point with density of states (6 atoms, 9×9×9 k-mesh, 17×17×17 k-mesh for the density of states, spin-polarised): 32 s on 16 vCPUs (AMD EPYC)."]}}